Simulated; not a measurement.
{"what": "One O atom of 25 eV hits amorphous SiO₂ with 1.4 free OH per nm², along the normal, as an ion from a plasma would", "aimed_at": "a point 0.1 Å from the highest Si atom", "series": "Other records change one of the energy, the projectile, the angle, the aim and the surface.", "method": "Born–Oppenheimer dynamics on r²SCAN forces from plane-wave PAW DFT in VASP, at a cutoff of 400 eV, with the PAW files O_GW_new, Si_GW and H_GW, the Γ point, Gaussian smearing of 0.08 eV and no dipole correction. Our script moved the atoms by velocity Verlet, with a varying time step. The slab was relaxed in r²SCAN, to forces of 0.12 eV/Å, and starts at rest, with no thermal or zero-point motion. The O arrives as a neutral atom with 25 eV far from the surface, and stands for an ion that has been neutralised on its way in. It starts spin-polarised, and the total spin is free to change. A lower spin is tried as it nears an atom, and is taken once it's the lower state, with the difference going into the projectile's motion. The atoms at the slab's back are on weak springs, with friction and a mass of at least 16 daltons, so that they take up the shock as a deep solid would. Atoms over 6.8 Å to the side of the first contact have a weaker friction, which takes up what would have spread sideways, unless the projectile has touched them or they're off their sites. Spin-polarised states are tried as atoms come loose. They're also tried every 70 steps while a bond is broken. From 244 fs on, up to 32 more trials come every four steps while a recoil of B, C, N, O, S, Se, Mo or W that has been torn from its bonds has no moment, or has come back with a high spin (when a lower one is tried), and up to 20 of them every ten steps while a bond is broken and there's no spin. A torn recoil counts as loose. If a trial's state is lower, and the atom or group that gains the moment is loose, that gets the difference back as motion, having been pulled back by too high a state. Otherwise the difference is lost. Whatever comes clear of the slab is taken out of the cell, and its energy is corrected for the rest of its way by calculating it and the slab apart. The run ends 60 fs after the last atom had 1 eV or was on its way out, or at a limit of time or steps. It goes on for up to 510 fs after the hardest collision while a halogen, or a projectile heavier than He, is driven in and most of the energy is potential, since it may then rebound. If a bond has changed, an atom other than H is over 2 Å from its place, or the slab has gained or lost an atom, it's then relaxed with its back held, which is a sudden quench.", "surface": "The slab was cut from a glass that the learned potential PET-MAD-S 1.6 quenched from the melt, and that r²SCAN+rVV10 relaxed to zero stress. Its lower part is held, and the cut bonds there are capped with H or OH. That potential chose which silanols to condense, and annealed the top, and r²SCAN+rVV10 then chose among several forms. This is one patch of 1.5 nm² of one glass, whose sites differ from each other and from other patches'. It has strained small rings, and hollows about 5 Å deep. Its two silanols are a vicinal pair, with no hydrogen bond. One top Si is strongly flattened, and may be unusually reactive. For this impact it was repeated sideways, to 2 times the area. The cell is Si₅₈O₁₁₆H₁₆, over 290 Å², and 10.0 Å thick. Here only 38 atoms count as its back, and the rest are free.", "known_errors": "This is one trajectory, and no yield or mean. The first collision changes smoothly with the aim and the energy, but what leaves and what damage stays can change wholly with a shift of a few tenths of an Å, as a real surface's vibrations would bring. The surface is undamaged, where one under a plasma is soon disordered. The electrons stay in their ground state, so an ion's neutralisation energy and any heating of the electrons are left out. Along the part of its path that lies no more than 1 Å outside the slab, Lindhard and Scharff's formula puts the projectile's loss to them at 0.5 eV (2% of its energy), which is only a rough guide for so slow an atom, and ignores the slab's gap, which should lessen it. A real atom needs spin–orbit coupling to change its total spin, and so may well keep it through a collision in which this one loses it. The usual cells' sizes and frictions were tested with the learned potential NEP89 and a ZBL repulsion, on 780 impacts of Ar at 25 to 75 eV on 13 surfaces, against cells of about 800 to 1,500 atoms, which for the amorphous ones were wider but no deeper. The projectile's fate was the same in 97%, and the energy that it kept differed by a mean 0.4% of the impact's. Where either cell lost an atom off its top, both lost as many in about 70%. The counts of broken bonds differed by 28% of their mean. This sort of impact hasn't been checked against measurements.", "doubts": ["Some of these results are doubtful; see the notes after them."], "depths": "Depths count down from the host's top, which is the highest atom of its own elements in the slab at rest, outside any loose molecule, and are negative above that. Bonds are judged by distance.", "first_atoms_near_the_line_of_flight_in_r²SCAN": [{"atom": "O", "depth_Å": 0.0, "off_the_line_by_Å": 1.28, "bonded_to": "1 Si and 1 H", "its_shortest_bond_Å": 0.97, "Bader_charge_e": -1.51}, {"atom": "H", "depth_Å": -0.15, "off_the_line_by_Å": 1.96, "bonded_to": "1 O", "its_shortest_bond_Å": 0.97, "Bader_charge_e": 0.72}, {"atom": "Si", "depth_Å": 0.97, "off_the_line_by_Å": 0.1, "bonded_to": "4 O", "its_shortest_bond_Å": 1.62, "Bader_charge_e": 3.21}, {"atom": "O", "depth_Å": 0.55, "off_the_line_by_Å": 1.53, "bonded_to": "2 Si", "its_shortest_bond_Å": 1.66, "Bader_charge_e": -1.6}], "the_hardest_collision": {"about": "The step with the greatest force on the projectile, before anything had left. Its potential energy counts from the slab at rest and the projectile far away, and is a single point in each method on r²SCAN's structures.", "fs": 16.4, "depth_Å": -0.09, "nearest_atom": "Si", "distance_Å": 1.12, "r²SCAN_force_eV_per_Å": 83.2, "the_projectile's_kinetic_energy_eV": 3.63, "potential_energy_eV": {"r²SCAN": 16.77, "r²SCAN+rVV10": 16.7, "PBEsol": 15.86, "RPBE": 17.34}, "the_methods'_spread": "1.48 eV, which is 6% of the impact's energy"}, "afterwards": {"about": "The slab was relaxed in r²SCAN to forces of 0.06 eV/Å, which can leave a few tenths of an eV of strain. The lasting energy is that of this slab, and of each atom or group that was taken out, relaxed and at rest, over the untouched slab's and the free projectile's. The other methods' are single points on r²SCAN's structures.", "lasting_energy_eV (negative is downhill)": {"r²SCAN": 2.73, "r²SCAN+rVV10": 2.74, "PBEsol": 2.0, "RPBE": 2.26}, "methods_on_its_sign": "they agree", "starting_places_with_no_like_atom_within_1_Å": "1 Si, 1 O and 1 H", "net_moment_before_and_after_μB": [0.0, 1.0], "the_furthest_moves_of_over_1_Å": ["Si from -0.09 -0.03 -0.97 to -0.73 0.77 -1.48"]}, "tests": [{"test": "The whole impact again in PBEsol, on the slab relaxed in that at the same lattice", "outcome": "The O is reflected as O₂H, with 1 O and 1 H from the slab. Nothing else leaves within 322 fs. Once relaxed, atoms of the slab that have moved by over 1 Å: 1 H (it began 0.4 Å beneath the host's top). The furthest move is 1.05 Å. Bonds between its remaining atoms that are broken: none. New ones: none.", "the_projectile's_greatest_depth_Å": -0.13, "the_fastest_recoil_eV": 14.3}, {"test": "The whole impact again in RPBE, on the slab relaxed in that at the same lattice", "outcome": "The O is reflected as O₂H, with 1 O and 1 H from the slab. Nothing else leaves within 306 fs. Once relaxed, the slab's remaining atoms are within 0.8 Å of their places, and no bond between them is broken or new.", "the_projectile's_greatest_depth_Å": -0.17, "the_fastest_recoil_eV": 13.65}], "starting_structure": {"about": "36 atoms at and beneath the first contact, relaxed in r²SCAN. All places are in Cartesian Å, with x and y from the aim, and z from the host's top. The line of flight crosses x = y = 0 at z = -0.97.", "cell": [[11.864, 12.041, 0.0], [-12.232, 12.041, 0.0], [0.0, 0.0, 24.0]], "r²SCAN_gap_on_these_k-points_eV": 5.86, "atoms": ["H 0.15 -1.95 0.15", "O 0.62 -1.12 0.00", "O -4.28 0.32 -0.36", "H -4.22 1.28 -0.50", "O 0.68 1.37 -0.55", "O -3.68 -2.16 -0.64", "O -2.69 -4.56 -0.69", "O -1.71 -0.21 -0.81", "Si -0.09 -0.03 -0.97", "O 3.04 3.17 -1.00", "Si -3.26 -0.65 -1.16", "Si -3.99 -3.67 -1.21", "Si 1.74 2.24 -1.49", "O -1.26 5.05 -1.60", "O 0.74 3.30 -2.20", "O 2.42 1.05 -2.39", "O 0.22 -0.27 -2.58", "O -1.36 -4.80 -2.70", "Si -0.22 4.47 -2.77", "O -3.43 -0.49 -2.79", "O -4.22 -3.36 -2.79", "Si 1.68 -0.12 -3.28", "O 2.29 -1.66 -3.39", "O 2.58 -4.38 -3.60", "Si -3.84 0.62 -3.90", "O -1.13 3.86 -3.97", "O -2.63 1.71 -3.98", "Si -1.08 -4.12 -4.14", "O 0.27 -3.23 -4.16", "Si 1.88 -3.02 -4.22", "O 4.42 0.78 -4.38", "Si -2.53 3.24 -4.48", "O -2.35 -3.16 -4.55", "O 1.80 0.52 -4.79", "O -4.03 0.06 -5.41", "Si 3.24 0.75 -5.52"]}, "notes_on_the_results": {"doubts": ["The total energy rose by up to 0.62 eV (2% of the impact's energy)."]}, "run_times": ["r²SCAN relaxation in VASP, 2 runs (190 atoms): 3,736 to 6,048 s each on 32 vCPUs (Intel Xeon).", "single points of a free atom or molecule in VASP, in several spin states (r²SCAN), 2 runs (1 to 3 atoms): 55 to 85 s each on 16 vCPUs (AMD EPYC).", "a leg of a r²SCAN trajectory in VASP, 9 runs (191 atoms): 3,909 to 13,276 s each on 32 vCPUs (AMD EPYC, Intel Xeon).", "single points in VASP (r²SCAN, r²SCAN+rVV10, PBEsol, RPBE), 3 runs (188 to 191 atoms): 674 to 1,417 s each on 32 vCPUs (AMD EPYC, Intel Xeon).", "single points of a free atom or molecule in VASP, in several spin states (r²SCAN, r²SCAN+rVV10, PBEsol, RPBE), 2 runs (1 to 3 atoms): 108 to 234 s each on 16 vCPUs (AMD EPYC).", "r²SCAN relaxation in VASP, after an impact (188 atoms): 9,170 s on 32 vCPUs (AMD EPYC).", "r²SCAN relaxation in VASP, after an impact (3 atoms): 254 s on 4 vCPUs (Intel Xeon).", "r²SCAN single point in VASP, with Bader's charges by critic2 (190 atoms): 335 s on 32 vCPUs (AMD EPYC).", "PBEsol relaxation in VASP (190 atoms): 4,004 s on 32 vCPUs (AMD EPYC).", "single points of a free atom or molecule in VASP, in several spin states (PBEsol), 2 runs (1 to 3 atoms): 18 to 22 s each on 16 vCPUs (AMD EPYC).", "a leg of a PBEsol trajectory in VASP, 6 runs (191 atoms): 2,968 to 7,381 s each on 32 vCPUs (AMD EPYC, Intel Xeon).", "PBEsol relaxation in VASP, after an impact (188 atoms): 2,936 s on 32 vCPUs (Intel Xeon).", "RPBE relaxation in VASP, 2 runs (190 atoms): 2,780 to 5,943 s each on 32 vCPUs (AMD EPYC).", "single points of a free atom or molecule in VASP, in several spin states (RPBE), 2 runs (1 to 3 atoms): 15 to 28 s each on 16 vCPUs (AMD EPYC).", "a leg of a RPBE trajectory in VASP, 6 runs (191 atoms): 7,208 to 8,156 s each on 32 vCPUs (AMD EPYC).", "RPBE relaxation in VASP, after an impact (188 atoms): 3,603 s on 32 vCPUs (AMD EPYC)."]}